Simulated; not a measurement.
{"material": "Cmcm TiSi₂(010) on I4₁/a NbO₂(101)", "family": "metals on semiconductors and insulators", "design": {"substrate": "NbO2", "film": "TiSi2 Cmcm", "fit": 1}, "method": "One abrupt interface between two stoichiometric slabs in vacuum, at 0 K, with the film strained to the substrate. Indices are on the axes of each space group's standard setting. Each crystal was relaxed beforehand in r²SCAN+rVV10 in VASP. The learned potential PET-MAD ranked its faces and endings, and with D3 chose the arrangement, and but for magnetic metals and some other magnets set the film's thinning and inner displacements and each slab's far face, which DFT holds as they are. r²SCAN+rVV10 in our DFT code (PAW, 480 eV, dipole correction) relaxed up to 6 Å on each side of the interface, and the same atoms of each slab alone, for up to three pairs of endings. The values are those of the pair with the highest work of separation less the cost of its two cuts, which is the potential's less what the bare slabs gain in DFT. Band edges are those of the unstrained bulk crystals in HSE06, plus any spin–orbit shift from r²SCAN in VASP, lined up by the atoms' potentials in each slab's middle, and followed to the interface along any field there.", "check_against_measurements": {"summary": "The barriers were compared with published measurements on 249 pairs, whatever face was measured and with a pair's two barriers related by its measured gap, and were 0.45 eV off for electrons and 0.53 for holes (root mean square), with the largest misses on wide gaps. Their differences between two substrates under one metal beat predicting none, though for electrons only narrowly without the gaps of over 5 eV, but those between two metals on one substrate didn't: they were 0.44 eV off against 0.38, though 70% of those measured at 0.2 eV or more had the right sign. The works were compared with those of 62 pairs, mostly from liquid drops on ceramics or glass and then raised by 28% (the median by which the solid metals' calculated surface energies exceed their liquids' measured surface tensions), and were 0.76 J/m² too high on average, most of all on nitrides, SiC and diamond, and their differences were worse than predicting none (1.04 against 0.54 J/m²). The dipole is unchecked. Where two metals' barriers were calculated to differ by 0.65 eV or more, the measured difference was typically a third of that, so a ranking of metals is the calculation's, and may not hold in real contacts. The 25 electron barriers that were calculated at 0.6 eV or less, with 1.5 eV or more for holes, were 0.5 eV too low on average. About a fifth of the library was added after this comparison: most of its magnets, ordered alloys and semimetals, every crystal of over 24 atoms, and those with Pr, Nd or a noble gas. Eleven electron barriers with those metals, seven of them Cr's, were then 0.77 eV off, or 0.43 without Cr on BN, which was 2.2 eV too low. Three more were stopped unfinished.", "properties": {"electron barrier": {"bar": "missed, with an error in a change of substrate of 0.63 eV, against a bar of 0.40 and 1.31 for predicting no change", "least_change_taken_as_resolved": "0.65 eV"}, "hole barrier": {"bar": "missed, with an error in a change of substrate of 0.80 eV, against a bar of 0.40 and 1.71 for predicting no change", "least_change_taken_as_resolved": "0.8 eV"}}, "failed": {"a barrier's change between two metals on one substrate": "an error of 0.44 eV, against a bar of 0.40 and 0.38 for predicting no change", "work of separation": "an error in a change of 1.04 J/m², against a bar of 0.45 and 0.54 for predicting no change"}}, "known_limit": "Against measurements of liquid metals on crystals with a gap, this method's works of separation did worse than predicting no change. They are those of ideal, clean faces, and can be many times the measured ones, above all on diamond, SiC and nitrides. Our DFT code often warns that a k-mesh, which is shifted off Γ, lacks the crystal's symmetry. For 107 bulk crystals with that warning, the HSE06 gaps were within 0.1 eV of VASP's. Its effect on the slabs is untested.", "warnings": ["Only those faces of NbO₂ that have small cells were tried, so it may have one of lower energy.", "Nothing tests how far the two crystals would react in time, or whether this interface could be grown. Other faces, endings or oxygen contents can give very different values."], "caution": "Some of these results are doubtful; see the notes after them.", "substrate": {"formula": "NbO2", "space_group": "I4_1/a", "lattice_lengths_A": [13.685, 13.685, 5.986], "face": "(101)", "cells_in_the_ending": 1, "outer_planes_before_relaxing": "O₂, Nb₂O₄ at 0.8 Å, Nb₂ at 1.0 Å, O₄ at 1.5 Å (the cut goes through a plane of O₃, and leaves it partly filled, with O₂)", "on_the_relaxed_bare_face": "each element's outermost atom lies at a depth of 0.0 Å for O and 1.2 Å for Nb", "hse06_gap_eV": 1.52, "r2scan_rvv10_gap_without_spin_orbit_coupling_eV": 0.72, "spin_orbit_coupling_included": true, "bare_ionisation_energy_eV": 4.75, "bare_electron_affinity_eV": 3.23}, "film": {"formula": "TiSi2", "space_group": "Cmcm", "lattice_lengths_A": [3.522, 13.501, 3.563], "face": "(010)", "cells_in_the_ending": 1, "outer_planes_before_relaxing": "Ti, Si at 0.6 Å, Si at 2.2 Å, Ti at 2.8 Å", "on_the_relaxed_bare_face": "each element's outermost atom lies at a depth of 0.0 Å for Ti and 0.2 Å for Si", "note": "The lattice lengths are the unstrained crystal's, and the bare levels the strained film's.", "bare_work_function_eV": 3.55}, "fit": "8 cells of TiSi₂(010) on 1 of NbO₂(101), with [101] along [1-1-1], in 102.2 Å² and 336 atoms; the film is strained by +4.8% and −2.9% in the plane and +0.0% along its normal", "values": {"electron_barrier_eV": 0.36, "hole_barrier_eV": 1.16, "work_of_separation_J_per_m2": 2.16, "shortest_distance_across_A": 1.78, "interface_dipole_eV": -0.04}, "standard_errors": {"electron_barrier_eV": 0.2, "hole_barrier_eV": 0.2, "interface_dipole_eV": 0.2}, "definitions": {"electron_barrier_eV": "The substrate's conduction edge less the Fermi level.", "hole_barrier_eV": "The Fermi level less the substrate's valence edge.", "work_of_separation_J_per_m2": "The energy to part the interface into two relaxed slabs, with the film still strained.", "shortest_distance_across_A": "The shortest distance between an atom of the substrate and one of the film.", "interface_dipole_eV": "How far joining raises the film's levels against the substrate's, from where a common vacuum level puts them.", "standard_errors": "Rough allowances for tied endings, a field in a slab, charge in r²SCAN's bands or a semimetal's gap on the k-mesh. They aren't statistical, and leave out the method's own error."}, "search": ["the learned potential PET-MAD, with D3's dispersion, relaxed 30 placings of 3 pairs of endings, and has a work of separation of 2.19 J/m² for this one", "NbO₂ ends, before relaxing and in one cell of its face, in O₂, Nb₂O₄ at 0.8 Å, Nb₂ at 1.0 Å, O₄ at 1.5 Å (the cut goes through a plane of O₃, and leaves it partly filled, with O₂)", "TiSi₂ ends, before relaxing and in one cell of its face, in Ti, Si at 0.6 Å, Si at 2.2 Å, Ti at 2.8 Å"], "other_endings": ["in the same DFT with TiSi₂ ending in Si, Ti at 0.6 Å, Si₂ at 2.6 Å, which ranks 0.25 J/m² behind: electron barrier 0.40 eV, hole barrier 1.12 eV, dipole +0.64 eV and work of separation 1.75 J/m², with a bare work function of 4.28 eV for TiSi₂ and Si–O nearest across (its joined cell's furthest atom, of Nb, moved 0.74 Å; less sure, for charge in r²SCAN's own bands and states deep in a bare slab's gap)", "in the same DFT with TiSi₂ ending in Si₂, Ti at 2.0 Å, Si at 2.6 Å, which ranks 0.25 J/m² behind: electron barrier 0.34 eV, hole barrier 1.18 eV, dipole +1.82 eV and work of separation 1.88 J/m², with a bare work function of 5.39 eV for TiSi₂ and Si–O nearest across (its joined cell's furthest atom, of Nb, moved 0.54 Å; less sure, for charge in r²SCAN's own bands and states deep in a bare slab's gap)"], "bonding": "shortest distance across 1.78 Å (Si–O, the film's atom first); contacts within 1.17 times their covalent radii and 0.7 Å of both atoms' shortest: Si–O 1.0 per nm² at 1.78 Å, Ti–O 7.8 per nm² at 2.16–2.22 Å, Si–Nb 3.9 per nm² at 2.57–2.60 Å, Ti–Nb 5.9 per nm² at 2.76–2.83 Å", "structure": {"cell_A": [[10.129, 0.0, 0.0], [0.884, 10.091, 0.0], [0.0, 0.0, 53.76]], "symbols": "O O Nb O O O O Nb Nb Nb O O O O Nb O O O O Nb Nb Nb O O O O Nb Nb Nb O O O O Nb O O O O Nb Nb Nb O O O O Nb O O O O Nb O O O O Nb Nb Nb O O O O Nb O O O O Nb Nb Nb O O O O Nb Nb Nb O O O O Nb O O O O Nb Nb Nb O O O O Nb O O O O Nb O O O O Nb Nb Nb O O O O Nb O O O O Nb Nb Nb O O O O Nb Nb Nb O O O O Nb O O O O Nb Nb Nb O O O O Nb O O O O Nb O O O O Nb Nb Nb O O O O Nb O O O O Nb Nb Nb O O O O Nb Nb Nb O O O O Nb O O O O Nb Nb Nb O O O O Nb O O O O Nb O O O O Nb Nb Nb O O O O Nb O O O O Nb Nb Nb O O O O Nb Nb Nb O O O O Nb O O O O Nb Nb Nb O O O O Nb O O Si Si Ti Si Si Ti Si Si Ti Si Si Ti Si Si Ti Si Si Ti Si Si Ti Si Si Ti Si Si Ti Si Si Ti Si Si Ti Si Si Ti Si Si Ti Si Si Ti Si Si Ti Si Si Ti Si Si Ti Si Si Ti Si Si Ti Si Si Ti Si Si Ti Si Si Ti Si Si Ti Si Si Ti Si Si Ti Si Si Ti Si Si Ti Si Si Ti Si Si Ti Si Si Ti Si Si Ti Si Si Ti", "substrate_atoms": 240, "positions_from_the_learned_potential_A": [[6.45, 8.14, 6.75], [0.94, 3.19, 6.77], [2.05, 4.2, 7.85], [6.2, 5.37, 7.47], [8.22, 3.2, 7.47], [0.71, 0.34, 7.45], [3.57, 8.2, 7.46], [7.59, 9.23, 7.74], [9.63, 1.87, 7.71], [5.02, 6.9, 7.72], [0.81, 7.72, 8.26], [5.43, 2.7, 8.25], [8.15, 0.49, 7.94], [3.5, 5.51, 8.0], [6.8, 3.91, 8.54], [8.26, 7.81, 8.85], [5.3, 0.01, 8.69], [2.73, 2.77, 8.89], [0.69, 5.03, 8.88], [2.17, 8.96, 8.5], [4.08, 1.42, 9.18], [9.59, 6.47, 9.24], [10.16, 2.32, 9.54], [5.5, 7.43, 9.55], [2.61, 0.04, 9.64], [8.08, 5.12, 9.67], [8.61, 1.06, 10.06], [4.17, 5.98, 10.09], [6.91, 8.74, 10.23], [7.34, 2.48, 10.2], [5.44, 4.58, 10.23], [2.69, 7.57, 10.26], [0.85, 9.59, 10.25], [1.38, 3.6, 10.44], [4.71, 1.99, 10.92], [10.17, 7.03, 11.02], [2.69, 4.85, 11.1], [8.25, 9.83, 11.13], [3.31, 0.56, 11.49], [8.63, 5.79, 11.52], [1.5, 8.33, 11.55], [5.5, 9.2, 11.67], [7.3, 7.23, 11.6], [9.99, 4.25, 11.69], [1.92, 2.04, 11.68], [6.03, 3.2, 11.85], [4.57, 6.53, 12.09], [9.2, 1.44, 12.09], [7.37, 4.43, 12.45], [2.74, 9.46, 12.48], [0.4, 2.7, 12.81], [4.51, 3.9, 12.95], [6.58, 1.63, 12.96], [10.12, 8.79, 12.99], [1.84, 6.77, 13.0], [5.82, 7.66, 13.09], [7.89, 0.07, 13.15], [3.07, 5.31, 13.17], [9.22, 6.12, 13.55], [3.71, 1.07, 13.57], [7.26, 8.97, 13.72], [1.72, 3.9, 13.81], [5.05, 2.31, 14.16], [6.58, 6.26, 14.32], [4.5, 8.53, 14.33], [0.94, 1.35, 14.37], [9.22, 3.36, 14.37], [10.45, 7.25, 14.49], [3.07, 9.98, 14.52], [7.87, 4.72, 14.54], [8.46, 0.78, 14.94], [3.8, 5.79, 15.06], [1.75, 8.57, 15.07], [6.33, 3.49, 15.19], [7.8, 9.65, 15.59], [2.47, 4.38, 15.61], [5.23, 7.11, 15.64], [5.57, 0.91, 15.76], [3.72, 2.92, 15.76], [1.04, 5.83, 15.8], [9.09, 8.1, 15.81], [9.74, 1.97, 15.97], [2.94, 0.38, 16.32], [8.42, 5.39, 16.41], [0.96, 3.2, 16.56], [6.46, 8.24, 16.58], [2.47, 9.05, 16.96], [6.9, 4.21, 16.98], [9.86, 6.7, 17.04], [3.71, 7.59, 17.13], [5.56, 5.58, 17.14], [8.21, 2.65, 17.17], [0.15, 0.37, 17.18], [4.26, 1.57, 17.32], [2.8, 4.9, 17.65], [8.3, 9.93, 17.68], [5.61, 2.81, 17.94], [0.97, 7.84, 17.97], [8.76, 1.08, 18.29], [2.74, 2.28, 18.44], [4.81, 0.01, 18.45], [8.35, 7.17, 18.48], [10.2, 5.15, 18.48], [4.05, 6.04, 18.58], [7.0, 8.54, 18.63], [1.3, 3.69, 18.66], [7.45, 4.5, 19.04], [2.82, 9.54, 19.05], [5.49, 7.35, 19.2], [10.08, 2.28, 19.3], [3.28, 0.68, 19.65], [4.82, 4.64, 19.8], [2.74, 6.91, 19.82], [10.19, 9.82, 19.85], [7.45, 1.74, 19.86], [8.68, 5.63, 19.98], [1.31, 8.36, 20.01], [6.11, 3.1, 20.03], [7.58, 9.25, 20.42], [2.03, 4.17, 20.54], [10.11, 6.95, 20.56], [4.56, 1.87, 20.68], [6.03, 8.03, 21.07], [0.7, 2.76, 21.09], [3.46, 5.49, 21.12], [4.69, 9.38, 21.24], [1.95, 1.3, 21.25], [9.4, 4.21, 21.28], [7.32, 6.48, 21.3], [7.97, 0.35, 21.45], [2.06, 8.85, 21.8], [6.65, 3.77, 21.9], [9.32, 1.58, 22.05], [4.69, 6.62, 22.06], [0.7, 7.43, 22.44], [5.13, 2.59, 22.47], [8.09, 5.08, 22.53], [1.94, 5.97, 22.62], [3.79, 3.95, 22.62], [6.44, 1.03, 22.65], [9.4, 8.84, 22.66], [3.37, 10.04, 22.81], [1.04, 3.28, 23.14], [6.53, 8.31, 23.16], [3.84, 1.19, 23.42], [9.34, 6.22, 23.45], [7.88, 9.55, 23.78], [0.97, 0.66, 23.92], [3.93, 8.48, 23.93], [6.58, 5.55, 23.96], [8.43, 3.53, 23.97], [2.28, 4.42, 24.06], [5.24, 6.92, 24.12], [9.67, 2.07, 24.14], [5.68, 2.88, 24.52], [1.05, 7.92, 24.54], [3.72, 5.73, 24.69], [8.31, 0.66, 24.78], [2.4, 9.15, 25.13], [3.05, 3.02, 25.29], [0.97, 5.29, 25.3], [8.42, 8.2, 25.34], [5.69, 0.12, 25.34], [6.91, 4.01, 25.46], [9.67, 6.74, 25.49], [4.34, 1.48, 25.51], [5.81, 7.63, 25.91], [0.26, 2.55, 26.03], [8.34, 5.33, 26.04], [2.79, 0.25, 26.16], [4.26, 6.41, 26.56], [9.07, 1.14, 26.58], [1.69, 3.87, 26.61], [2.92, 7.76, 26.73], [1.07, 9.77, 26.73], [7.64, 2.59, 26.77], [5.56, 4.86, 26.78], [7.09, 8.82, 26.94], [10.42, 7.23, 27.29], [4.88, 2.15, 27.38], [8.43, 10.05, 27.53], [2.92, 5.0, 27.55], [9.07, 5.81, 27.93], [3.37, 0.96, 27.95], [6.32, 3.46, 28.01], [10.3, 4.35, 28.1], [2.02, 2.33, 28.11], [5.56, 9.5, 28.14], [7.63, 7.22, 28.15], [1.61, 8.42, 28.29], [9.39, 1.66, 28.6], [4.8, 6.67, 28.64], [2.95, 9.72, 28.88], [7.6, 4.61, 28.94], [6.12, 7.93, 29.26], [10.24, 9.13, 29.48], [2.24, 6.89, 29.41], [4.86, 3.93, 29.49], [6.63, 1.97, 29.52], [0.52, 2.81, 29.5], [3.44, 5.34, 29.63], [7.9, 0.48, 29.63], [3.82, 1.31, 30.04], [9.48, 6.27, 30.02], [1.97, 4.08, 30.2], [7.43, 9.17, 30.26], [0.67, 7.53, 30.66], [1.09, 1.46, 30.77], [9.41, 3.55, 30.77], [6.68, 6.58, 30.81], [4.76, 8.57, 30.8], [5.08, 2.5, 30.96], [7.91, 5.05, 30.89], [3.36, 9.93, 30.86], [4.11, 5.98, 31.46], [8.64, 1.07, 31.47], [6.65, 3.81, 31.63], [2.02, 8.8, 31.69], [2.45, 4.76, 32.04], [8.18, 9.71, 32.04], [10.0, 2.2, 32.45], [1.2, 6.16, 32.29], [9.43, 8.23, 32.06], [5.79, 1.1, 32.07], [3.9, 3.18, 32.31], [5.34, 7.21, 32.36], [8.51, 5.54, 32.61], [3.02, 0.42, 32.6], [6.76, 8.55, 32.89], [1.24, 3.41, 32.72], [7.14, 4.25, 33.77], [2.55, 9.27, 33.77], [4.36, 1.4, 33.75], [8.8, 3.09, 33.66], [0.59, 0.91, 33.66], [4.15, 8.03, 33.6], [6.08, 5.97, 33.61], [9.59, 6.81, 33.74], [0.99, 8.04, 34.16], [5.76, 2.8, 34.15], [2.9, 2.67, 47.01], [3.13, 5.19, 46.97], [1.75, 3.93, 44.97], [4.28, 3.93, 44.42], [0.59, 5.19, 42.88], [3.12, 5.19, 42.24], [1.75, 3.93, 40.29], [4.27, 3.93, 40.23], [2.91, 2.68, 38.28], [3.07, 5.15, 37.58], [1.8, 3.99, 35.75], [1.82, 6.61, 35.53], [5.65, 5.19, 47.01], [5.88, 7.71, 46.97], [4.5, 6.45, 44.97], [7.03, 6.46, 44.42], [3.35, 7.72, 42.88], [5.88, 7.72, 42.24], [4.5, 6.46, 40.3], [7.03, 6.46, 40.24], [5.63, 5.21, 38.3], [5.93, 7.76, 37.52], [4.46, 6.41, 36.17], [4.69, 8.9, 35.54], [7.96, 2.67, 47.01], [8.19, 5.19, 46.97], [6.81, 3.93, 44.97], [9.34, 3.93, 44.42], [5.66, 5.19, 42.88], [8.19, 5.19, 42.24], [6.81, 3.93, 40.31], [9.35, 3.94, 40.24], [7.99, 2.64, 38.31], [8.2, 5.21, 37.82], [6.9, 4.0, 36.34], [6.97, 6.43, 35.54], [0.59, 5.19, 47.01], [0.81, 7.71, 46.97], [9.56, 6.45, 44.97], [1.97, 6.46, 44.42], [8.41, 7.72, 42.88], [0.81, 7.72, 42.24], [9.57, 6.47, 40.32], [1.97, 6.45, 40.23], [0.6, 5.2, 38.28], [0.8, 7.74, 37.66], [9.46, 6.45, 36.26], [9.78, 8.93, 35.54], [3.34, 7.71, 47.01], [2.68, 0.14, 46.97], [2.19, 8.98, 44.97], [4.72, 8.98, 44.42], [0.15, 0.15, 42.88], [2.68, 0.15, 42.24], [2.18, 8.98, 40.31], [4.72, 8.98, 40.24], [3.36, 7.69, 38.3], [2.69, 0.16, 37.84], [2.27, 9.07, 36.34], [1.52, 1.38, 35.54], [5.21, 0.15, 47.01], [5.44, 2.67, 46.97], [4.06, 1.41, 44.97], [6.59, 1.41, 44.42], [2.9, 2.67, 42.88], [5.43, 2.67, 42.24], [4.07, 1.42, 40.32], [6.59, 1.4, 40.24], [5.21, 0.15, 38.33], [5.45, 2.66, 37.66], [4.05, 1.3, 36.27], [4.41, 3.77, 35.52], [8.41, 7.71, 47.01], [7.75, 0.14, 46.97], [7.25, 8.98, 44.97], [9.79, 8.98, 44.42], [5.21, 0.15, 42.88], [7.75, 0.15, 42.24], [7.25, 8.98, 40.31], [9.78, 8.98, 40.24], [8.41, 7.72, 38.32], [7.64, 0.06, 37.54], [7.21, 8.93, 34.58], [6.54, 1.4, 35.53], [0.14, 0.15, 47.01], [0.37, 2.67, 46.97], [9.12, 1.41, 44.97], [1.53, 1.41, 44.42], [7.97, 2.67, 42.88], [0.37, 2.67, 42.24], [9.12, 1.41, 40.31], [1.53, 1.41, 40.24], [0.12, 0.18, 38.31], [0.41, 2.72, 37.55], [9.08, 1.38, 36.2], [9.3, 3.93, 35.54]], "relaxed_positions_A": [[6.45, 8.14, 6.75], [0.94, 3.19, 6.77], [2.05, 4.2, 7.85], [6.2, 5.37, 7.47], [8.22, 3.2, 7.47], [0.71, 0.34, 7.45], [3.57, 8.2, 7.46], [7.59, 9.23, 7.74], [9.63, 1.87, 7.71], [5.02, 6.9, 7.72], [0.81, 7.72, 8.26], [5.43, 2.7, 8.25], [8.15, 0.49, 7.94], [3.5, 5.51, 8.0], [6.8, 3.91, 8.54], [8.26, 7.81, 8.85], [5.3, 0.01, 8.69], [2.73, 2.77, 8.89], [0.69, 5.03, 8.88], [2.17, 8.96, 8.5], [4.08, 1.42, 9.18], [9.59, 6.47, 9.24], [10.16, 2.32, 9.54], [5.5, 7.43, 9.55], [2.61, 0.04, 9.64], [8.08, 5.12, 9.67], [8.61, 1.06, 10.06], [4.17, 5.98, 10.09], [6.91, 8.74, 10.23], [7.34, 2.48, 10.2], [5.44, 4.58, 10.23], [2.69, 7.57, 10.26], [0.85, 9.59, 10.25], [1.38, 3.6, 10.44], [4.71, 1.99, 10.92], [10.17, 7.03, 11.02], [2.69, 4.85, 11.1], [8.25, 9.83, 11.13], [3.31, 0.56, 11.49], [8.63, 5.79, 11.52], [1.5, 8.33, 11.55], [5.5, 9.2, 11.67], [7.3, 7.23, 11.6], [9.99, 4.25, 11.69], [1.92, 2.04, 11.68], [6.03, 3.2, 11.85], [4.57, 6.53, 12.09], [9.2, 1.44, 12.09], [7.37, 4.43, 12.45], [2.74, 9.46, 12.48], [0.4, 2.7, 12.81], [4.51, 3.9, 12.95], [6.58, 1.63, 12.96], [10.12, 8.79, 12.99], [1.84, 6.77, 13.0], [5.82, 7.66, 13.09], [7.89, 0.07, 13.15], [3.07, 5.31, 13.17], [9.22, 6.12, 13.55], [3.71, 1.07, 13.57], [7.26, 8.97, 13.72], [1.72, 3.9, 13.81], [5.05, 2.31, 14.16], [6.58, 6.26, 14.32], [4.5, 8.53, 14.33], [0.94, 1.35, 14.37], [9.22, 3.36, 14.37], [10.45, 7.25, 14.49], [3.07, 9.98, 14.52], [7.87, 4.72, 14.54], [8.46, 0.78, 14.94], [3.8, 5.79, 15.06], [1.75, 8.57, 15.07], [6.33, 3.49, 15.19], [7.8, 9.65, 15.59], [2.47, 4.38, 15.61], [5.23, 7.11, 15.64], [5.57, 0.91, 15.76], [3.72, 2.92, 15.76], [1.04, 5.83, 15.8], [9.09, 8.1, 15.81], [9.74, 1.97, 15.97], [2.94, 0.38, 16.32], [8.42, 5.39, 16.41], [0.96, 3.2, 16.56], [6.46, 8.24, 16.58], [2.47, 9.05, 16.96], [6.9, 4.21, 16.98], [9.86, 6.7, 17.04], [3.71, 7.59, 17.13], [5.56, 5.58, 17.14], [8.21, 2.65, 17.17], [0.15, 0.37, 17.18], [4.26, 1.57, 17.32], [2.8, 4.9, 17.65], [8.3, 9.93, 17.68], [5.61, 2.81, 17.94], [0.97, 7.84, 17.97], [8.76, 1.08, 18.29], [2.74, 2.28, 18.44], [4.81, 0.01, 18.45], [8.35, 7.17, 18.48], [10.2, 5.15, 18.48], [4.05, 6.04, 18.58], [7.0, 8.54, 18.63], [1.3, 3.69, 18.66], [7.45, 4.5, 19.04], [2.82, 9.54, 19.05], [5.49, 7.35, 19.2], [10.08, 2.28, 19.3], [3.28, 0.68, 19.65], [4.82, 4.64, 19.8], [2.74, 6.91, 19.82], [10.19, 9.82, 19.85], [7.45, 1.74, 19.86], [8.68, 5.63, 19.98], [1.31, 8.36, 20.01], [6.11, 3.1, 20.03], [7.58, 9.25, 20.42], [2.03, 4.17, 20.54], [10.11, 6.95, 20.56], [4.56, 1.87, 20.68], [6.03, 8.03, 21.07], [0.7, 2.76, 21.09], [3.46, 5.49, 21.12], [4.69, 9.38, 21.24], [1.95, 1.3, 21.25], [9.4, 4.21, 21.28], [7.32, 6.48, 21.3], [7.97, 0.35, 21.45], [2.06, 8.85, 21.8], [6.65, 3.77, 21.9], [9.32, 1.58, 22.05], [4.69, 6.62, 22.06], [0.7, 7.43, 22.44], [5.13, 2.59, 22.47], [8.09, 5.08, 22.53], [1.94, 5.97, 22.62], [3.79, 3.95, 22.62], [6.44, 1.03, 22.65], [9.4, 8.84, 22.66], [3.37, 10.04, 22.81], [1.04, 3.28, 23.14], [6.53, 8.31, 23.16], [3.84, 1.19, 23.42], [9.34, 6.22, 23.45], [7.88, 9.55, 23.78], [0.97, 0.66, 23.92], [3.93, 8.48, 23.93], [6.58, 5.55, 23.96], [8.43, 3.53, 23.97], [2.28, 4.42, 24.06], [5.24, 6.92, 24.12], [9.67, 2.07, 24.14], [5.68, 2.88, 24.52], [1.05, 7.92, 24.54], [3.72, 5.73, 24.69], [8.31, 0.66, 24.78], [2.4, 9.15, 25.13], [3.05, 3.02, 25.29], [0.97, 5.29, 25.3], [8.42, 8.2, 25.34], [5.69, 0.12, 25.34], [6.91, 4.01, 25.46], [9.67, 6.74, 25.49], [4.34, 1.48, 25.51], [5.81, 7.63, 25.91], [0.26, 2.55, 26.03], [8.34, 5.33, 26.04], [2.79, 0.25, 26.16], [4.26, 6.41, 26.56], [9.07, 1.14, 26.58], [1.69, 3.87, 26.61], [2.92, 7.76, 26.73], [1.07, 9.77, 26.73], [7.64, 2.59, 26.77], [5.56, 4.86, 26.78], [7.09, 8.82, 26.94], [10.42, 7.23, 27.29], [4.88, 2.15, 27.38], [8.43, 10.05, 27.53], [2.92, 5.0, 27.55], [9.07, 5.81, 27.93], [3.37, 0.96, 27.95], [6.32, 3.46, 28.01], [10.3, 4.35, 28.1], [2.02, 2.33, 28.11], [5.56, 9.5, 28.14], [7.63, 7.22, 28.15], [1.61, 8.42, 28.29], [9.42, 1.68, 28.59], [4.8, 6.71, 28.63], [2.95, 9.69, 28.92], [7.59, 4.61, 28.94], [6.14, 7.94, 29.29], [10.25, 9.15, 29.47], [2.22, 6.9, 29.44], [4.86, 3.93, 29.51], [6.65, 1.97, 29.52], [0.54, 2.82, 29.54], [3.49, 5.35, 29.6], [7.94, 0.5, 29.61], [3.86, 1.29, 30.05], [9.46, 6.29, 30.02], [1.99, 4.13, 30.16], [7.47, 9.2, 30.25], [0.67, 7.55, 30.66], [1.14, 1.49, 30.77], [9.42, 3.56, 30.77], [6.68, 6.58, 30.81], [4.8, 8.58, 30.81], [5.15, 2.46, 30.96], [7.91, 5.06, 30.9], [3.42, 9.96, 30.9], [4.09, 5.99, 31.44], [8.67, 1.05, 31.46], [6.69, 3.8, 31.65], [2.04, 8.85, 31.64], [2.46, 4.78, 32.03], [8.23, 9.69, 32.03], [10.01, 2.2, 32.52], [1.17, 6.18, 32.23], [9.44, 8.2, 32.12], [5.82, 1.07, 32.11], [3.91, 3.23, 32.18], [5.33, 7.2, 32.41], [8.51, 5.53, 32.65], [3.06, 0.4, 32.66], [6.76, 8.54, 32.9], [1.24, 3.41, 32.72], [7.14, 4.23, 33.82], [2.53, 9.25, 33.82], [4.37, 1.41, 33.76], [8.77, 3.06, 33.66], [0.6, 0.88, 33.67], [4.12, 8.02, 33.6], [6.07, 5.94, 33.6], [9.65, 6.73, 33.75], [1.02, 7.97, 34.19], [5.72, 2.83, 34.18], [2.87, 2.63, 47.08], [3.09, 5.15, 47.05], [1.71, 3.89, 45.05], [4.25, 3.89, 44.5], [0.56, 5.15, 42.96], [3.09, 5.15, 42.32], [1.72, 3.89, 40.39], [4.24, 3.89, 40.32], [2.88, 2.63, 38.36], [3.03, 5.1, 37.66], [1.75, 3.93, 35.89], [1.78, 6.53, 35.62], [5.62, 5.15, 47.08], [5.85, 7.67, 47.05], [4.47, 6.41, 45.05], [7.0, 6.42, 44.5], [3.31, 7.68, 42.96], [5.84, 7.68, 42.32], [4.47, 6.42, 40.39], [6.99, 6.41, 40.32], [5.59, 5.16, 38.37], [5.89, 7.71, 37.56], [4.4, 6.35, 36.2], [4.61, 8.87, 35.59], [7.93, 2.63, 47.08], [8.16, 5.15, 47.05], [6.78, 3.89, 45.05], [9.31, 3.89, 44.5], [5.62, 5.15, 42.96], [8.16, 5.15, 42.32], [6.78, 3.89, 40.39], [9.31, 3.9, 40.32], [7.95, 2.6, 38.38], [8.16, 5.16, 37.82], [6.84, 3.93, 36.39], [6.93, 6.35, 35.59], [0.55, 5.15, 47.08], [0.78, 7.67, 47.05], [9.53, 6.41, 45.05], [1.94, 6.42, 44.5], [8.38, 7.68, 42.96], [0.78, 7.68, 42.32], [9.53, 6.42, 40.4], [1.93, 6.41, 40.32], [0.56, 5.16, 38.35], [0.76, 7.69, 37.74], [9.42, 6.43, 36.29], [9.76, 8.9, 35.57], [3.31, 7.67, 47.08], [2.65, 0.1, 47.05], [2.16, 8.94, 45.05], [4.69, 8.94, 44.5], [0.12, 0.11, 42.96], [2.65, 0.11, 42.32], [2.15, 8.94, 40.39], [4.69, 8.93, 40.32], [3.32, 7.64, 38.37], [2.66, 0.11, 37.82], [2.2, 9.0, 36.39], [1.49, 1.32, 35.62], [5.18, 0.11, 47.08], [5.4, 2.63, 47.05], [4.03, 1.37, 45.05], [6.56, 1.37, 44.5], [2.87, 2.63, 42.96], [5.4, 2.63, 42.32], [4.03, 1.37, 40.4], [6.56, 1.36, 40.32], [5.18, 0.11, 38.4], [5.41, 2.61, 37.73], [4.03, 1.26, 36.3], [4.35, 3.72, 35.6], [8.37, 7.67, 47.08], [7.72, 0.1, 47.05], [7.22, 8.94, 45.05], [9.75, 8.94, 44.5], [5.18, 0.11, 42.96], [7.71, 0.11, 42.32], [7.22, 8.94, 40.39], [9.74, 8.94, 40.32], [8.37, 7.68, 38.4], [7.61, 0.02, 37.59], [7.19, 8.94, 34.58], [6.53, 1.39, 35.57], [0.11, 0.11, 47.08], [0.34, 2.63, 47.05], [9.09, 1.37, 45.05], [1.49, 1.37, 44.5], [7.94, 2.63, 42.96], [0.34, 2.63, 42.32], [9.09, 1.37, 40.39], [1.49, 1.37, 40.32], [0.08, 0.13, 38.38], [0.38, 2.67, 37.64], [9.05, 1.33, 36.27], [9.26, 3.89, 35.62]], "largest_force_eV_per_A": 0.059}, "notes_on_the_results": {"warnings": ["Alone, the slab of NbO₂ has states deep in its gap, as a face that isn't fully reconstructed does. Its bare levels, the dipole and the work may therefore be far from a real surface's, and so may the line-up where the crystals hardly bond.", "The Fermi level has reached r²SCAN's own conduction band, whose carriers hold it back, so the barriers are less sure. The edges are read just behind the relaxed atoms.", "The joined cell has rearranged, moving an atom of Si in TiSi₂ by 1.6 Å, and another search could end elsewhere.", "The crystals have begun to react or mix, and the values include that. These atoms have lost at least half of their shortest bonds to their own crystal, and are bonded to the other: 1 Si of TiSi₂ (from Ti to O)."]}, "run_times": ["structure search with the learned potential PET-MAD and D3 (336 atoms): 1,062 s on 16 vCPUs (AMD EPYC).", "r²SCAN+rVV10 potentials and edges of a bulk crystal in our DFT code (48 atoms): 22 s on 16 vCPUs (AMD EPYC).", "HSE06 band edges of a bulk crystal in our DFT code (48 atoms): 22 s on 60 vCPUs (AMD EPYC).", "r²SCAN+rVV10 relaxation of a slab in our DFT code, 9 runs (96 to 336 atoms): 57 to 4,050 s each on 16 vCPUs (Intel Xeon).", "r²SCAN+rVV10 single point of a slab in our DFT code, 7 runs (96 to 336 atoms): 17 to 416 s each on 16 vCPUs (AMD EPYC, Intel Xeon)."]}